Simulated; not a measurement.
{"series": "Selective deposition: HfCp₂Me₂ [bis(cyclopentadienyl)dimethylhafnium] on a layer of butanal on each surface", "what_changes": "the surface", "about": "These values are gathered from the members' own records, and the series may have further members that aren't given here. A pair of members is compared in the methods that have both. The methods disagree on it if two put it in opposite orders, each by more than any stated margin, and it's otherwise too close to tell if one is within that margin. Signs are counted likewise. A percentage is null where the mean size is within the margin. Agreement between methods doesn't show that they're right.", "quantities": [{"quantity": "the whole precursor's adsorption energy on the full layer, in eV", "methods_and_checks": ["Plane-wave PAW DFT on slabs in the DFT code. Learned potentials proposed the structures, r²SCAN+rVV10 converged them, and any other method is a single point on those. Energies have no zero-point terms. Each member has the fastest of its searched reactions, by transition-state theory at 250 °C and 10 Pa, so the sort can change along the series. A product can fall back until its by-product leaves, or until a further step uses it up, which is assumed to take a second. An H atom that splits off an arriving molecule on a metal is assumed not to return. The layer is one packing in a small periodic cell, on an ideal slab, and a missing molecule repeats in every cell. A real layer has a range of gaps, and boundaries and dirt, and can spread aside to make room. A co-reactant can also change it, as by hydrolysing a silane's remaining ligands. So these numbers don't say whether a real film grows. No barrier in a layer has been checked against a measurement. Forty cases on layers were searched again, from another seed and with twice the effort. In r²SCAN+rVV10, 76 bound states moved by 0.06 eV on average (5% of the binding), and three were lower by 0.2 to 0.9 eV. 126 reactions' tops moved by 0.15 eV (13% of their mean distance from the gas's level): 12 were lower by 0.2 to 1.3 eV, and 14 higher by 0.2 to 1.0. So the fastest rate at 250 °C moved over a hundredfold on 17 of 75 faces. Both searches share their potentials and their rules for sites, and can miss the same path. These are calculated steps on ideal slabs, and no forecast of whether or where a film grows, even where the methods agree. A rule that we built on such steps called 22 of 50 published cases of selective deposition rightly (44%), where always saying “no selectivity” gets 25."], "members": [{"member": "amorphous Si₃N₄ with 4.3 NH₂ and 4.3 NH per nm²", "r²SCAN+rVV10": -0.89, "rev-vdW-DF2": -0.77, "optB88-vdW": -1.1, "HSE06-D3(BJ)": -0.99, "ωB97M-V": -1.01}, {"member": "bare Ru(0001)", "r²SCAN+rVV10": -0.72, "rev-vdW-DF2": -0.61, "optB88-vdW": -0.86}, {"member": "bare W(110)", "r²SCAN+rVV10": -0.52, "rev-vdW-DF2": -0.43, "optB88-vdW": -0.65}], "agreement": {"margin": 0.1, "all methods": {"on_each_member's_sign": {"agree": 3, "disagree": 0}, "on_each_pair's_order": {"agree": 3, "disagree": 0}}, "rev-vdW-DF2 against r²SCAN+rVV10": {"on_each_member's_sign": {"agree": 3, "disagree": 0}, "on_each_pair's_order": {"agree": 3, "disagree": 0}, "mean_difference": 0.107, "mean_absolute_difference_as_percent_of_the_mean_size": 15.0, "mean_absolute_difference_in_changes_between_members_as_percent_of_their_mean_size": 8.1}, "optB88-vdW against r²SCAN+rVV10": {"on_each_member's_sign": {"agree": 3, "disagree": 0}, "on_each_pair's_order": {"agree": 3, "disagree": 0}, "mean_difference": -0.16, "mean_absolute_difference_as_percent_of_the_mean_size": 22.5, "mean_absolute_difference_in_changes_between_members_as_percent_of_their_mean_size": 21.6}}}, {"quantity": "the energy of the fastest reaction's top on the full layer, from the reactants, in eV", "methods_and_checks": ["Plane-wave PAW DFT on slabs in the DFT code. Learned potentials proposed the structures, r²SCAN+rVV10 converged them, and any other method is a single point on those. Energies have no zero-point terms. Each member has the fastest of its searched reactions, by transition-state theory at 250 °C and 10 Pa, so the sort can change along the series. A product can fall back until its by-product leaves, or until a further step uses it up, which is assumed to take a second. An H atom that splits off an arriving molecule on a metal is assumed not to return. The layer is one packing in a small periodic cell, on an ideal slab, and a missing molecule repeats in every cell. A real layer has a range of gaps, and boundaries and dirt, and can spread aside to make room. A co-reactant can also change it, as by hydrolysing a silane's remaining ligands. So these numbers don't say whether a real film grows. No barrier in a layer has been checked against a measurement. Forty cases on layers were searched again, from another seed and with twice the effort. In r²SCAN+rVV10, 76 bound states moved by 0.06 eV on average (5% of the binding), and three were lower by 0.2 to 0.9 eV. 126 reactions' tops moved by 0.15 eV (13% of their mean distance from the gas's level): 12 were lower by 0.2 to 1.3 eV, and 14 higher by 0.2 to 1.0. So the fastest rate at 250 °C moved over a hundredfold on 17 of 75 faces. Both searches share their potentials and their rules for sites, and can miss the same path. These are calculated steps on ideal slabs, and no forecast of whether or where a film grows, even where the methods agree. A rule that we built on such steps called 22 of 50 published cases of selective deposition rightly (44%), where always saying “no selectivity” gets 25."], "members": [{"member": "amorphous Si₃N₄ with 4.3 NH₂ and 4.3 NH per nm²", "note": "N–H* + HfCp₂Me₂ → N–Hf(C₅H₅)₂Me* + CH₄.", "r²SCAN+rVV10": 0.05, "rev-vdW-DF2": 0.14, "optB88-vdW": -0.16, "HSE06-D3(BJ)": -0.08, "ωB97M-V": 0.04}, {"member": "bare Ru(0001)", "note": "[C₄H₇O]* + HfCp₂Me₂ → Me* + [C₄H₇O]Hf(C₅H₅)₂Me*, where the inhibitor's group is in square brackets.", "r²SCAN+rVV10": 0.17, "rev-vdW-DF2": 0.42, "optB88-vdW": 0.1}], "agreement": {"margin": 0.1, "all methods": {"on_each_member's_sign": {"agree": 0, "disagree": 1, "too_close_to_tell": 1}, "on_each_pair's_order": {"agree": 1, "disagree": 0}}, "rev-vdW-DF2 against r²SCAN+rVV10": {"on_each_member's_sign": {"agree": 1, "disagree": 0, "too_close_to_tell": 1}, "on_each_pair's_order": {"agree": 1, "disagree": 0}, "mean_difference": 0.17, "mean_absolute_difference_as_percent_of_the_mean_size": 154.5, "mean_absolute_difference_in_changes_between_members_as_percent_of_their_mean_size": 133.3}, "optB88-vdW against r²SCAN+rVV10": {"on_each_member's_sign": {"agree": 0, "disagree": 0, "too_close_to_tell": 2}, "on_each_pair's_order": {"agree": 1, "disagree": 0}, "mean_difference": -0.14, "mean_absolute_difference_as_percent_of_the_mean_size": 127.3, "mean_absolute_difference_in_changes_between_members_as_percent_of_their_mean_size": 116.7}}}, {"quantity": "the whole precursor's adsorption energy on the layer with one molecule missing, in eV", "methods_and_checks": ["Plane-wave PAW DFT on slabs in the DFT code. Learned potentials proposed the structures, r²SCAN+rVV10 converged them, and any other method is a single point on those. Energies have no zero-point terms. Each member has the fastest of its searched reactions, by transition-state theory at 250 °C and 10 Pa, so the sort can change along the series. A product can fall back until its by-product leaves, or until a further step uses it up, which is assumed to take a second. An H atom that splits off an arriving molecule on a metal is assumed not to return. The layer is one packing in a small periodic cell, on an ideal slab, and a missing molecule repeats in every cell. A real layer has a range of gaps, and boundaries and dirt, and can spread aside to make room. A co-reactant can also change it, as by hydrolysing a silane's remaining ligands. So these numbers don't say whether a real film grows. No barrier in a layer has been checked against a measurement. Forty cases on layers were searched again, from another seed and with twice the effort. In r²SCAN+rVV10, 76 bound states moved by 0.06 eV on average (5% of the binding), and three were lower by 0.2 to 0.9 eV. 126 reactions' tops moved by 0.15 eV (13% of their mean distance from the gas's level): 12 were lower by 0.2 to 1.3 eV, and 14 higher by 0.2 to 1.0. So the fastest rate at 250 °C moved over a hundredfold on 17 of 75 faces. Both searches share their potentials and their rules for sites, and can miss the same path. These are calculated steps on ideal slabs, and no forecast of whether or where a film grows, even where the methods agree. A rule that we built on such steps called 22 of 50 published cases of selective deposition rightly (44%), where always saying “no selectivity” gets 25."], "members": [{"member": "bare Ru(0001)", "r²SCAN+rVV10": -1.02, "rev-vdW-DF2": -0.78, "optB88-vdW": -1.07}, {"member": "bare W(110)", "r²SCAN+rVV10": -0.94, "rev-vdW-DF2": -0.76, "optB88-vdW": -1.05}], "agreement": {"margin": 0.1, "all methods": {"on_each_member's_sign": {"agree": 2, "disagree": 0}, "on_each_pair's_order": {"agree": 0, "disagree": 0, "too_close_to_tell": 1}}, "rev-vdW-DF2 against r²SCAN+rVV10": {"on_each_member's_sign": {"agree": 2, "disagree": 0}, "on_each_pair's_order": {"agree": 0, "disagree": 0, "too_close_to_tell": 1}, "mean_difference": 0.21, "mean_absolute_difference_as_percent_of_the_mean_size": 21.4, "mean_absolute_difference_in_changes_between_members_as_percent_of_their_mean_size": null}, "optB88-vdW against r²SCAN+rVV10": {"on_each_member's_sign": {"agree": 2, "disagree": 0}, "on_each_pair's_order": {"agree": 0, "disagree": 0, "too_close_to_tell": 1}, "mean_difference": -0.08, "mean_absolute_difference_as_percent_of_the_mean_size": 8.2, "mean_absolute_difference_in_changes_between_members_as_percent_of_their_mean_size": null}}}]}